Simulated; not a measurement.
{"property": "wetting of a surface by a metal: the energies of its first pseudomorphic layers", "metal": "Cu", "substrate": "Rh(100)", "series": ["Whole layers on Rh(100), by the metal", "Whole layers of Cu, by the substrate"], "slab": "The slab was cut from the bulk crystal, and its lowest 2 atoms are held. Its cell has 9 atoms.", "method": "Plane-wave PAW DFT, with a dipole correction, a 18×18 k-mesh shifted off Γ and 0.15 eV of Gaussian smearing, from which the energies are extrapolated to none. r²SCAN+rVV10 (cutoff 450 eV) chose the structures. PBEsol (420 eV), rev-vdW-DF2 (420 eV) and RPBE (420 eV) relaxed those again wherever they give a value, with no wider search. Each of these has its own lattice constant. In the DFT code each final energy had a search for lower electronic states with collinear spins, which doesn't try every magnetic order. There is no spin–orbit, zero-point or thermal term, and no vibrations were calculated. The free atom is in each method's lowest state, which needn't be the real atom's.", "search": "Each layer has one atom in the face's smallest cell. It was relaxed from each deep hollow of the best stack so far. Each method then relaxed the best again from a shifted start with no symmetry, while the other places may be saddles. The buried layer began as the first, with its atom and the substrate's top one swapped. The face's smallest cell allows nothing with a longer period, such as a slightly denser or looser layer, a dislocation, a ripple, or an alloy or antiferromagnetic order within a layer, any of which could lie lower. The clean face is unreconstructed too, which favours wetting where the real one reconstructs.", "definitions": "A layer's energy is the best stack's with it less the best without it, for each atom, over the unstrained bulk metal. If the first is negative, a whole layer is lower than large islands on this bare surface, so the metal wets it in equilibrium. If it's positive, this pseudomorphic layer alone doesn't wet.", "known_errors": "This method missed our own mark against measurements. In r²SCAN+rVV10 the first layer's sign gave the observed growth in 29 of 35 pairs, and wrongly said 'wets' in 1 and 'does not wet' in 5, while guessing that metals alone are wetted gets 29. Most of the latter misses are cobalt's. Real growth needn't be in equilibrium, and no nitride or carbide was among those pairs. On twelve of their own faces, metals' layers, which should be zero, were within 0.04 eV of it (about 1% of their cohesive energies). The smallest cell can hold a layer that isn't stable. Growing a stack layer by layer can miss a lower one. ", "layers'_energies_over_the_bulk_metal_eV": {"layer 1": {"r²SCAN+rVV10": -0.33, "PBEsol": -0.33, "rev-vdW-DF2": -0.35, "RPBE": -0.32}, "layer 2": {"r²SCAN+rVV10": 0.01, "PBEsol": 0.02, "rev-vdW-DF2": 0.0, "RPBE": 0.01}, "layer 3": {"r²SCAN+rVV10": 0.0, "PBEsol": 0.0, "rev-vdW-DF2": 0.0, "RPBE": 0.0}}, "agreement_on_the_sign": {"layer 1": "all 4 methods agree", "layer 2": "too close to tell, as a value is within 0.04 eV of zero", "layer 3": "too close to tell, as a value is within 0.04 eV of zero"}, "first_layer's_change_of_the_surface_energy_J_per_m2": {"r²SCAN+rVV10": -0.73, "PBEsol": -0.74, "rev-vdW-DF2": -0.78, "RPBE": -0.69}, "first_layer's_binding_against_free_atoms_eV": {"r²SCAN+rVV10": 4.46, "PBEsol": 4.41, "rev-vdW-DF2": 3.95, "RPBE": 3.36}, "first_layer_buried_under_the_substrate's_top_layer_over_lying_on_it_eV": {"r²SCAN+rVV10": 0.56, "PBEsol": 0.67, "rev-vdW-DF2": 0.66, "RPBE": 0.58}, "free_atom's_unpaired_electrons": {"r²SCAN+rVV10": 1.0, "PBEsol": 1.0, "rev-vdW-DF2": 1.0, "RPBE": 1.0}, "bulk_metal_cohesive_energy_eV": {"r²SCAN+rVV10": 4.14, "PBEsol": 4.08, "rev-vdW-DF2": 3.6, "RPBE": 3.04}, "in_r²SCAN+rVV10": {"surface_cell_ang": [[2.679, 0.0], [0.0, 2.679]], "bulk_metal": "fcc, with a = 3.561 Å", "principal_strains_of_the_layers_percent": {"against its own fcc (100)": [6.4, 6.4]}, "clean_slab": {"work_function_eV": 5.19}, "with 1 layer": {"neighbours_beneath_from_the_first_layer_up": ["4 Rh at 2.57 Å, and straight above Rh at a depth of 3.59 Å"], "bader_charges_from_the_first_layer_up_e": [0.1], "Hirshfeld_moments_from_the_first_layer_up_muB": [0.0], "top_layer's_d_band_centre_within_-10_to_8_eV_of_the_Fermi_level_eV": -2.13, "work_function_eV": 4.49, "atoms_ang": ["Rh 0.000 0.000 2.000", "Rh 1.339 1.339 3.894", "Rh 0.000 0.000 5.780", "Rh 1.339 1.339 7.688", "Rh 0.000 0.000 9.574", "Rh 1.339 1.339 11.461", "Rh 0.000 0.000 13.367", "Rh 1.339 1.339 15.269", "Rh 0.000 0.000 17.123", "Cu 1.339 1.339 18.855"]}, "with 2 layers": {"neighbours_beneath_from_the_first_layer_up": ["4 Rh at 2.62 Å, and straight above Rh at a depth of 3.66 Å", "4 Cu at 2.45 Å, and straight above Rh at a depth of 3.36 Å"], "bader_charges_from_the_first_layer_up_e": [0.09, 0.0], "Hirshfeld_moments_from_the_first_layer_up_muB": [0.0, 0.0], "top_layer's_d_band_centre_within_-10_to_8_eV_of_the_Fermi_level_eV": -2.25, "work_function_eV": 4.55, "atoms_ang": ["Rh 0.000 0.000 2.000", "Rh 1.339 1.339 3.894", "Rh 0.000 0.000 5.779", "Rh 1.339 1.339 7.687", "Rh 0.000 0.000 9.574", "Rh 1.339 1.339 11.461", "Rh 0.000 0.000 13.366", "Rh 1.339 1.339 15.267", "Rh 0.000 0.000 17.114", "Cu 1.339 1.339 18.930", "Cu 2.679 2.679 20.479"]}, "with 3 layers": {"neighbours_beneath_from_the_first_layer_up": ["4 Rh at 2.60 Å, and straight above Rh at a depth of 3.64 Å", "4 Cu at 2.49 Å, and straight above Rh at a depth of 3.40 Å", "4 Cu at 2.45 Å, and straight above Cu at a depth of 3.17 Å"], "bader_charges_from_the_first_layer_up_e": [0.09, 0.02, -0.01], "Hirshfeld_moments_from_the_first_layer_up_muB": [0.0, 0.0, 0.0], "top_layer's_d_band_centre_within_-10_to_8_eV_of_the_Fermi_level_eV": -2.34, "work_function_eV": 4.55, "atoms_ang": ["Rh 0.000 0.000 2.000", "Rh 1.339 1.339 3.894", "Rh 0.000 0.000 5.780", "Rh 1.340 1.340 7.688", "Rh 0.000 0.000 9.575", "Rh 1.340 1.340 11.464", "Rh 0.000 0.000 13.371", "Rh 1.340 1.340 15.269", "Rh 0.000 0.000 17.123", "Cu 1.339 1.339 18.908", "Cu 2.678 2.678 20.522", "Cu 4.017 4.017 22.075"]}, "with the buried layer": {"top_atoms_ang": ["Rh 0.000 0.000 13.371", "Rh 1.339 1.339 15.225", "Cu 0.000 0.000 17.039", "Rh 1.339 1.339 18.810"]}}, "run_times": ["r²SCAN+rVV10 relaxation of a bulk metal in the DFT code, 2 runs (1 atoms): 8 to 9 s each on 8 vCPUs (AMD EPYC).", "r²SCAN+rVV10 relaxation of a clean slab (9 atoms): 173 s on 16 vCPUs (AMD EPYC).", "r²SCAN+rVV10 relaxation of whole layers, with the search for lower states, in the DFT code, 4 runs (10 to 12 atoms): 150 to 462 s each on 8 vCPUs (AMD EPYC).", "r²SCAN+rVV10 relaxation of whole layers from a shifted start, with no symmetry, in the DFT code, 8 runs (10 to 12 atoms): 47 to 164 s each on 8 vCPUs (AMD EPYC).", "PBEsol relaxation of a bulk metal in the DFT code, 2 runs (1 atoms): 7 to 8 s each on 8 vCPUs (AMD EPYC).", "PBEsol relaxation of a clean slab (9 atoms): 12 s on 16 vCPUs (AMD EPYC).", "PBEsol relaxation of whole layers, with the search for lower states, in the DFT code, 4 runs (10 to 12 atoms): 54 to 87 s each on 8 vCPUs (AMD EPYC).", "PBEsol relaxation of whole layers from a shifted start, with no symmetry, in the DFT code, 4 runs (10 to 12 atoms): 38 to 77 s each on 8 vCPUs (AMD EPYC, Intel Xeon).", "rev-vdW-DF2 relaxation of a bulk metal in the DFT code, 2 runs (1 atoms): 8 s each on 8 vCPUs (AMD EPYC).", "rev-vdW-DF2 relaxation of a clean slab (9 atoms): 9 s on 16 vCPUs (AMD EPYC).", "rev-vdW-DF2 relaxation of whole layers, with the search for lower states, in the DFT code, 4 runs (10 to 12 atoms): 70 to 106 s each on 8 vCPUs (AMD EPYC).", "rev-vdW-DF2 relaxation of whole layers from a shifted start, with no symmetry, in the DFT code, 4 runs (10 to 12 atoms): 40 to 69 s each on 8 vCPUs (AMD EPYC).", "RPBE relaxation of a bulk metal in the DFT code, 2 runs (1 atoms): 6 to 8 s each on 8 vCPUs (AMD EPYC).", "RPBE relaxation of a clean slab (9 atoms): 9 s on 16 vCPUs (AMD EPYC).", "RPBE relaxation of whole layers, with the search for lower states, in the DFT code, 4 runs (10 to 12 atoms): 65 to 110 s each on 8 vCPUs (AMD EPYC).", "RPBE relaxation of whole layers from a shifted start, with no symmetry, in the DFT code, 4 runs (10 to 12 atoms): 48 to 90 s each on 8 vCPUs (AMD EPYC).", "r²SCAN+rVV10 single point of a clean slab, with the search for lower states, in the DFT code (9 atoms): 136 s on 16 vCPUs (AMD EPYC).", "r²SCAN+rVV10 states of a free atom in the DFT code (1 atoms): 31 s on 8 vCPUs (AMD EPYC).", "PBEsol single point of a clean slab, with the search for lower states, in the DFT code (9 atoms): 62 s on 16 vCPUs (AMD EPYC).", "PBEsol states of a free atom in the DFT code (1 atoms): 11 s on 8 vCPUs (AMD EPYC).", "rev-vdW-DF2 single point of a clean slab, with the search for lower states, in the DFT code (9 atoms): 45 s on 16 vCPUs (AMD EPYC).", "rev-vdW-DF2 states of a free atom in the DFT code (1 atoms): 23 s on 8 vCPUs (AMD EPYC).", "RPBE single point of a clean slab, with the search for lower states, in the DFT code (9 atoms): 43 s on 16 vCPUs (AMD EPYC).", "RPBE states of a free atom in the DFT code (1 atoms): 11 s on 8 vCPUs (AMD EPYC)."]}